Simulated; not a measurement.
{"material": "amorphous Si₇₆La₁₅Y₉ oxide", "family": "silicate, aluminate and oxynitride glasses", "design": {"Al": 0, "Mg": 0, "Sr": 0, "La": 15, "Y": 9, "Sc": 0, "Ta": 0, "Ti": 0, "nitrogen": 0}, "nominal_atomic_percent": {"Si": 26.39, "La": 5.21, "Y": 3.12, "O": 65.28}, "method": "One small cell of this glass, which a learned potential quenched from the melt. r²SCAN in the DFT code relaxed the atoms without spin, in a cell whose volume the potential had set, and HSE06 was run on the result. A gap lies between a cell's highest filled and lowest empty levels at Γ, so tail and defect states count. The formation energy is from the elements' crystals and O₂ and N₂ molecules, with no correction. The quench is many orders of magnitude faster than any real melt's, and the glass has no hydrogen or pores, so a deposited film may be denser or lighter. This composition may crystallise or unmix when it is really melted.", "check_against_measurements": "None of these values has been checked against measurements.", "atoms_in_the_cell": {"La": 4, "O": 51, "Si": 21, "Y": 2}, "shows_crystalline_order": false, "formation_energy_ev_per_atom": -3.08, "r2scan_gap_ev": 4.155, "hse06_gap_ev": 5.813, "relaxation": {"converged": true, "steps": 8, "energy_change_ev": -0.107, "largest_force_left_ev_per_angstrom": 0.047}, "structure_from_the_learned_potential": {"cubic_cell_side_angstrom": 10.519, "positions_angstrom": {"La": [[2.403, 6.738, 6.641], [9.868, 1.327, 0.399], [6.446, 0.444, 1.758], [3.605, 4.14, 4.039]], "O": [[3.146, 2.893, 9.11], [1.554, 5.897, 9.234], [9.365, 9.112, 6.872], [7.981, 9.822, 4.773], [5.708, 1.993, 8.744], [10.171, 3.176, 6.836], [5.143, 2.652, 2.403], [8.655, 1.099, 6.484], [9.885, 3.48, 1.594], [9.481, 6.496, 9.418], [1.509, 1.907, 5.259], [5.428, 9.262, 9.559], [4.369, 1.342, 0.287], [2.594, 10.056, 4.537], [2.684, 3.024, 1.722], [10.182, 3.559, 4.259], [2.966, 9.019, 10.242], [0.743, 8.112, 8.218], [1.015, 7.323, 4.96], [8.563, 2.375, 8.857], [4.776, 5.736, 2.508], [5.085, 3.247, 5.386], [10.487, 0.098, 4.29], [4.601, 8.566, 3.307], [6.743, 5.28, 5.456], [8.992, 6.512, 4.916], [8.628, 0.109, 2.346], [7.514, 6.316, 0.73], [7.328, 0.473, 9.913], [10.303, 0.07, 8.939], [8.074, 4.779, 3.174], [7.257, 2.377, 0.776], [3.859, 0.439, 2.519], [9.703, 8.348, 3.251], [3.678, 0.316, 8.453], [7.43, 3.317, 6.805], [1.105, 0.06, 0.93], [6.822, 4.015, 9.629], [6.626, 7.062, 3.709], [7.931, 8.56, 9.723], [6.956, 9.825, 7.434], [2.292, 8.71, 2.232], [6.863, 6.427, 8.724], [4.737, 5.288, 10.134], [1.188, 10.178, 6.663], [5.26, 4.744, 7.527], [10.511, 5.809, 2.928], [3.686, 8.211, 7.779], [1.801, 4.425, 5.668], [0.69, 7.915, 0.334], [4.08, 6.421, 4.838]], "Si": [[3.896, 9.278, 8.937], [7.628, 5.939, 4.319], [3.849, 1.917, 1.733], [8.187, 10.081, 6.379], [5.868, 5.172, 8.968], [0.468, 7.08, 9.48], [4.164, 1.669, 9.179], [7.962, 6.927, 9.849], [6.11, 4.065, 6.287], [4.98, 6.969, 3.593], [9.732, 4.358, 2.907], [0.648, 3.295, 5.533], [8.74, 2.512, 7.23], [7.069, 2.315, 9.635], [9.214, 9.836, 3.651], [1.717, 9.12, 0.75], [3.284, 9.541, 3.172], [10.285, 7.029, 4.025], [6.924, 9.639, 9.064], [1.3, 0.284, 5.188], [0.136, 9.591, 7.761]], "Y": [[2.752, 4.499, 10.367], [6.49, 4.585, 1.392]]}}, "structure_relaxed_by_dft": {"cubic_cell_side_angstrom": 10.519, "positions_angstrom": {"La": [[2.404, 6.785, 6.61], [9.889, 1.297, 0.398], [6.45, 0.449, 1.749], [3.553, 4.081, 4.059]], "O": [[3.145, 2.942, 9.109], [1.56, 5.925, 9.316], [9.38, 9.088, 6.882], [7.99, 9.774, 4.777], [5.706, 2.021, 8.767], [10.187, 3.145, 6.852], [5.148, 2.59, 2.409], [8.689, 1.066, 6.475], [9.893, 3.484, 1.603], [9.483, 6.524, 9.448], [1.505, 1.903, 5.244], [5.408, 9.296, 9.529], [4.341, 1.343, 0.275], [2.577, 10.043, 4.535], [2.709, 3.037, 1.708], [10.165, 3.53, 4.266], [2.945, 9.08, 10.213], [0.764, 8.093, 8.202], [1.009, 7.371, 4.94], [8.569, 2.344, 8.843], [4.741, 5.691, 2.518], [5.097, 3.238, 5.381], [10.486, 0.061, 4.303], [4.553, 8.531, 3.317], [6.737, 5.29, 5.457], [8.983, 6.556, 4.896], [8.634, 0.094, 2.358], [7.509, 6.332, 0.734], [7.315, 0.478, 9.919], [10.33, 0.013, 8.977], [8.079, 4.802, 3.179], [7.272, 2.375, 0.781], [3.83, 0.416, 2.503], [9.706, 8.339, 3.199], [3.649, 0.373, 8.434], [7.455, 3.294, 6.767], [1.154, 0.131, 0.96], [6.89, 4.024, 9.647], [6.59, 7.044, 3.688], [7.904, 8.563, 9.719], [6.976, 9.829, 7.434], [2.269, 8.711, 2.211], [6.871, 6.428, 8.72], [4.792, 5.263, 10.144], [1.187, 10.198, 6.688], [5.303, 4.695, 7.547], [0.022, 5.786, 2.96], [3.668, 8.268, 7.754], [1.758, 4.44, 5.656], [0.652, 8.006, 0.314], [4.055, 6.384, 4.845]], "Si": [[3.876, 9.332, 8.906], [7.618, 5.956, 4.324], [3.843, 1.897, 1.725], [8.203, 10.05, 6.378], [5.914, 5.148, 8.968], [0.47, 7.107, 9.495], [4.157, 1.71, 9.177], [7.957, 6.934, 9.848], [6.121, 4.052, 6.278], [4.944, 6.928, 3.597], [9.73, 4.349, 2.917], [0.636, 3.288, 5.537], [8.753, 2.483, 7.221], [7.085, 2.314, 9.638], [9.221, 9.812, 3.65], [1.713, 9.17, 0.74], [3.259, 9.53, 3.169], [10.29, 7.04, 4.011], [6.911, 9.649, 9.056], [1.294, 0.276, 5.202], [0.142, 9.57, 7.773]], "Y": [[2.783, 4.532, 10.409], [6.494, 4.592, 1.385]]}}, "run_times": ["a learned potential's quench at 7 K/ps in LAMMPS, 4 melts to a run, 4 runs (398 to 400 atoms): 3,078 to 4,224 s each on 4 vCPUs (AMD EPYC).", "a learned potential's quench of 6 small cells in LAMMPS (78 atoms): 252 s on 4 vCPUs (AMD EPYC).", "r²SCAN relaxation, 6 runs (78 to 83 atoms): 47 to 75 s each on 16 vCPUs (AMD EPYC, Intel Xeon).", "r²SCAN single point, 6 runs (78 to 83 atoms): 7 to 9 s each on 16 vCPUs (AMD EPYC, Intel Xeon).", "HSE06 single point, 6 runs (78 to 83 atoms): 13 to 27 s each on 16 vCPUs (AMD EPYC, Intel Xeon)."]}